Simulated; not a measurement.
{"series": "Pairs of Mg on a site of Zr with a defect on a site of Zr in monoclinic ZrO2, at the charge -3", "what_changes": "the partner", "about": "These values are gathered from the members' own records, and the series may have further members that aren't given here. A pair of members is compared in the methods that have both. The methods disagree on it if two put it in opposite orders, each by more than any stated margin, and it's otherwise too close to tell if one is within that margin. Signs are counted likewise. A percentage is null where the mean size is within the margin. Agreement between methods doesn't show that they're right.", "quantities": [{"quantity": "the relaxation volume with the Fermi level tied to the valence band's edge, in Å³", "methods_and_checks": ["Plane-wave PAW DFT, from supercells' stresses, with each method on its own lattice. Against measurements, and as a share of their mean size, HSE06 missed the volumes of 12 dopants in Si, Ge, GaAs and diamond by 20% on average, the pressure shifts of 16 levels in Si, Ge, GaAs and InP by 19%, and the traceless dipoles of 6 defects in Si and diamond by 26%, with every clear sign right. Most of those levels' shifts are largely the band's own. No other host was checked, and so no oxide or nitride."], "members": [{"member": "Nb on a site of Zr", "note": "In the search this pair lay above its separated parts at every Fermi level, so it isn't bound, and would last only while they can't move.", "HSE06": 2.1, "DD-r²SCAN": 5.9, "r²SCAN": 5.0}, {"member": "Sc on a site of Zr", "note": "In the search this pair lay above its separated parts at every Fermi level, so it isn't bound, and would last only while they can't move.", "HSE06": 1.1, "DD-r²SCAN": 4.0, "r²SCAN": 3.6}, {"member": "Ti on a site of Zr", "note": "In the search this pair lay above its separated parts at every Fermi level, so it isn't bound, and would last only while they can't move.", "HSE06": -1.0, "DD-r²SCAN": 2.0, "r²SCAN": 1.3}, {"member": "Y on a site of Zr", "note": "In the search this pair lay above its separated parts at every Fermi level, so it isn't bound, and would last only while they can't move.", "HSE06": 7.7, "DD-r²SCAN": 10.6, "r²SCAN": 10.3}], "agreement": {"margin": 0.7, "all methods": {"on_each_member's_sign": {"agree": 3, "disagree": 1}, "on_each_pair's_order": {"agree": 6, "disagree": 0}}, "DD-r²SCAN against HSE06": {"on_each_member's_sign": {"agree": 3, "disagree": 1}, "on_each_pair's_order": {"agree": 6, "disagree": 0}, "mean_difference": 3.15, "mean_absolute_difference_as_percent_of_the_mean_size": 105.9, "mean_absolute_difference_in_changes_between_members_as_percent_of_their_mean_size": 10.3}, "r²SCAN against HSE06": {"on_each_member's_sign": {"agree": 3, "disagree": 1}, "on_each_pair's_order": {"agree": 6, "disagree": 0}, "mean_difference": 2.58, "mean_absolute_difference_as_percent_of_the_mean_size": 86.6, "mean_absolute_difference_in_changes_between_members_as_percent_of_their_mean_size": 7.0}}}]}